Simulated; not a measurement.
{"formula": "TaNiS5", "space_group": "Cmcm", "property": "Bader charges", "method": {"name": "r²SCAN+rVV10, with Bader's analysis of the density", "program": "our DFT code", "known_error": "In our tests on over 100 crystals, our DFT code's and VASP's mean charges of an element differed by 0.01 e in the median, and by about 0.3 e at most, in perchlorates, where our DFT code's match a calculation with all the electrons."}, "notes": ["Sites are numbered by element in the order of the structure's list, and are given only where an element's atoms differ by 0.05 e or more.", "A Bader charge is not an oxidation state: in a salt it's usually smaller, and in an alloy it also counts how the atoms share the space.", "Our own script averages the atoms' charges, and gives any maximum of the density on a bond between two like atoms of a non-metal or metalloid to those atoms.", "Electrons between the atoms, as in an electride, count as an atom's unless the density has a maximum there.", "The values leave out spin–orbit coupling."], "values": {"mean_charges_e": {"Ni": 0.71, "Ta": 2.11, "S": -0.56}, "charges_of_unlike_sites_e": {"S1": -0.59, "S2": -0.67, "S3": -0.44}, "mean_basin_volumes_Å3": {"Ni": 9.1, "Ta": 11.0, "S": 21.9}}, "structure": {"cell": {"a": 3.301, "b": 12.06, "c": 13.012}, "sites": [["Ni", "4a", 0, 0, 0], ["Ta", "4c", 0, 0.4976, 0.25], ["S", "4c", 0, 0.8445, 0.25], ["S", "8f", 0, 0.1032, 0.1437], ["S", "8f", 0, 0.3995, 0.0739]], "relaxed_in": "r²SCAN+rVV10", "starting_structure": "a guess, made by putting other elements into another crystal's structure, and relaxing or resizing it with learned potentials"}, "ground_state": {"method": "r²SCAN+rVV10", "program": "our DFT code", "energy_above_hull_meV_per_atom": 83, "magnetic_order": "none"}, "run_times": {"this_property": ["Our DFT code, r²SCAN+rVV10 single point with Bader charges (14 atoms, 320 k-points): 15 s on 16 vCPUs (AMD EPYC)."]}}